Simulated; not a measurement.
{"series": "Diffusion of O along grain boundaries of Au (fcc)", "what_changes": "the boundary", "about": "These values are gathered from the members' own records, and the series may have further members that aren't given here. A pair of members is compared in the methods that have both. The methods disagree on it if two put it in opposite orders, each by more than any stated margin, and it's otherwise too close to tell if one is within that margin. Signs are counted likewise. A percentage is null where the mean size is within the margin. Agreement between methods doesn't show that they're right.", "quantities": [{"quantity": "activation energy in the easiest direction, in eV", "methods_and_checks": ["r²SCAN forms and saddles in the DFT code, from a learned potential's search, with the other methods as single points on those structures, scaled to their own lattices. They're at 0 K, with one defect in a small periodic cell. Each activation energy counts from the lowest state in its own cell, so a boundary that binds the mover can have a higher one than the crystal and still carry more. H, B, C, N and O were made to travel only as interstitials. This sort missed its lab check, of activation energies in metals. Differences between guests in one metal were off by 0.41 eV, or 148% of their measured size. Differences between metals' self-diffusion were off by 0.50 eV, or 54% of their measured size. Most guests' measurements are of the triple product, which includes segregation, and were compared with the route's top over the guest in the perfect crystal. The median of three of our higher-energy boundaries stood for a polycrystal. Each was taken in its easiest direction, though a real polycrystal needs the harder ones too."], "members": [{"member": "Σ11 (113)[1-10] symmetric tilt boundary", "r²SCAN": 0.5, "PBEsol": 0.56, "RPBE": 0.4}, {"member": "Σ9 (114)[1-10] symmetric tilt boundary", "r²SCAN": 0.26, "PBEsol": 0.24, "RPBE": 0.24}, {"member": "Σ9 (221)[1-10] symmetric tilt boundary", "r²SCAN": 0.17, "PBEsol": 0.07, "RPBE": 0.2}, {"member": "Σ5 (001) twist boundary", "note": "For O on a site, at the boundary: in its lowest form the two sides have sheared by 0.4 Å, which one defect couldn't do to a wide boundary, so its energy depends on the cell's coverage.", "r²SCAN": 0.45, "PBEsol": 0.45, "RPBE": 0.4}, {"member": "Σ7 (321)[-111] symmetric tilt boundary", "r²SCAN": 0.29, "PBEsol": 0.22, "RPBE": 0.32}, {"member": "Σ5 (210)[001] symmetric tilt boundary", "r²SCAN": 0.28, "PBEsol": 0.25, "RPBE": 0.26}, {"member": "Σ5 (310)[001] symmetric tilt boundary", "note": "In PBEsol, no value that counts from the lowest state at the boundary is given. Another form or spin state lies over 0.05 eV below r²SCAN's lowest there, in that method.", "r²SCAN": 0.32, "RPBE": 0.3}], "agreement": {"margin": 0.05, "all methods": {"on_each_member's_sign": {"agree": 7, "disagree": 0}, "on_each_pair's_order": {"agree": 14, "disagree": 0, "too_close_to_tell": 7}}, "RPBE against r²SCAN": {"on_each_member's_sign": {"agree": 7, "disagree": 0}, "on_each_pair's_order": {"agree": 14, "disagree": 0, "too_close_to_tell": 7}, "mean_difference": -0.0214, "mean_absolute_difference_as_percent_of_the_mean_size": 11.9, "mean_absolute_difference_in_changes_between_members_as_percent_of_their_mean_size": 39.0}, "PBEsol against r²SCAN": {"on_each_member's_sign": {"agree": 6, "disagree": 0}, "on_each_pair's_order": {"agree": 11, "disagree": 0, "too_close_to_tell": 4}, "mean_difference": -0.0267, "mean_absolute_difference_as_percent_of_the_mean_size": 14.4, "mean_absolute_difference_in_changes_between_members_as_percent_of_their_mean_size": 45.7}}}, {"quantity": "segregation energy of the lowest state, in eV (negative where it's bound)", "methods_and_checks": ["r²SCAN forms and saddles in the DFT code, from a learned potential's search, with the other methods as single points on those structures, scaled to their own lattices. They're at 0 K, with one defect in a small periodic cell. Each activation energy counts from the lowest state in its own cell, so a boundary that binds the mover can have a higher one than the crystal and still carry more. H, B, C, N and O were made to travel only as interstitials. This sort missed its lab check, of activation energies in metals. Differences between guests in one metal were off by 0.41 eV, or 148% of their measured size. Differences between metals' self-diffusion were off by 0.50 eV, or 54% of their measured size. Most guests' measurements are of the triple product, which includes segregation, and were compared with the route's top over the guest in the perfect crystal. The median of three of our higher-energy boundaries stood for a polycrystal. Each was taken in its easiest direction, though a real polycrystal needs the harder ones too."], "members": [{"member": "Σ11 (113)[1-10] symmetric tilt boundary", "r²SCAN": -0.32, "PBEsol": -0.43, "RPBE": -0.2}, {"member": "Σ9 (114)[1-10] symmetric tilt boundary", "r²SCAN": -0.47, "PBEsol": -0.56, "RPBE": -0.37}, {"member": "Σ9 (221)[1-10] symmetric tilt boundary", "r²SCAN": -0.38, "PBEsol": -0.55, "RPBE": -0.3}, {"member": "Σ5 (001) twist boundary", "note": "For O on a site, at the boundary: in its lowest form the two sides have sheared by 0.4 Å, which one defect couldn't do to a wide boundary, so its energy depends on the cell's coverage.", "r²SCAN": -0.57, "PBEsol": -0.73, "RPBE": -0.46}, {"member": "Σ7 (321)[-111] symmetric tilt boundary", "r²SCAN": -0.38, "PBEsol": -0.59, "RPBE": -0.32}, {"member": "Σ5 (210)[001] symmetric tilt boundary", "r²SCAN": -0.54, "PBEsol": -0.69, "RPBE": -0.45}, {"member": "Σ5 (310)[001] symmetric tilt boundary", "note": "In PBEsol, no value that counts from the lowest state at the boundary is given. Another form or spin state lies over 0.05 eV below r²SCAN's lowest there, in that method.", "r²SCAN": -0.58, "RPBE": -0.51}], "agreement": {"margin": 0.05, "all methods": {"on_each_member's_sign": {"agree": 7, "disagree": 0}, "on_each_pair's_order": {"agree": 15, "disagree": 0, "too_close_to_tell": 6}}, "RPBE against r²SCAN": {"on_each_member's_sign": {"agree": 7, "disagree": 0}, "on_each_pair's_order": {"agree": 16, "disagree": 0, "too_close_to_tell": 5}, "mean_difference": 0.09, "mean_absolute_difference_as_percent_of_the_mean_size": 19.4, "mean_absolute_difference_in_changes_between_members_as_percent_of_their_mean_size": 21.2}, "PBEsol against r²SCAN": {"on_each_member's_sign": {"agree": 6, "disagree": 0}, "on_each_pair's_order": {"agree": 11, "disagree": 0, "too_close_to_tell": 4}, "mean_difference": -0.148, "mean_absolute_difference_as_percent_of_the_mean_size": 33.5, "mean_absolute_difference_in_changes_between_members_as_percent_of_their_mean_size": 43.4}}}, {"quantity": "activation energy in the easiest direction less the perfect crystal's, in eV", "methods_and_checks": ["r²SCAN forms and saddles in the DFT code, from a learned potential's search, with the other methods as single points on those structures, scaled to their own lattices. They're at 0 K, with one defect in a small periodic cell. Each activation energy counts from the lowest state in its own cell, so a boundary that binds the mover can have a higher one than the crystal and still carry more. H, B, C, N and O were made to travel only as interstitials. This sort missed its lab check, of activation energies in metals. Differences between guests in one metal were off by 0.41 eV, or 148% of their measured size. Differences between metals' self-diffusion were off by 0.50 eV, or 54% of their measured size. Most guests' measurements are of the triple product, which includes segregation, and were compared with the route's top over the guest in the perfect crystal. The median of three of our higher-energy boundaries stood for a polycrystal. Each was taken in its easiest direction, though a real polycrystal needs the harder ones too."], "members": [{"member": "Σ11 (113)[1-10] symmetric tilt boundary", "r²SCAN": -0.07, "PBEsol": -0.07, "RPBE": -0.17}, {"member": "Σ9 (114)[1-10] symmetric tilt boundary", "r²SCAN": -0.3, "PBEsol": -0.39, "RPBE": -0.32}, {"member": "Σ9 (221)[1-10] symmetric tilt boundary", "r²SCAN": -0.4, "PBEsol": -0.55, "RPBE": -0.37}, {"member": "Σ5 (001) twist boundary", "note": "For O on a site, at the boundary: in its lowest form the two sides have sheared by 0.4 Å, which one defect couldn't do to a wide boundary, so its energy depends on the cell's coverage.", "r²SCAN": -0.12, "PBEsol": -0.17, "RPBE": -0.17}, {"member": "Σ7 (321)[-111] symmetric tilt boundary", "r²SCAN": -0.28, "PBEsol": -0.41, "RPBE": -0.24}, {"member": "Σ5 (210)[001] symmetric tilt boundary", "r²SCAN": -0.29, "PBEsol": -0.37, "RPBE": -0.3}, {"member": "Σ5 (310)[001] symmetric tilt boundary", "note": "In PBEsol, no value that counts from the lowest state at the boundary is given. Another form or spin state lies over 0.05 eV below r²SCAN's lowest there, in that method.", "r²SCAN": -0.25, "RPBE": -0.26}], "agreement": {"margin": 0.05, "all methods": {"on_each_member's_sign": {"agree": 7, "disagree": 0}, "on_each_pair's_order": {"agree": 13, "disagree": 0, "too_close_to_tell": 8}}, "RPBE against r²SCAN": {"on_each_member's_sign": {"agree": 7, "disagree": 0}, "on_each_pair's_order": {"agree": 13, "disagree": 0, "too_close_to_tell": 8}, "mean_difference": -0.0171, "mean_absolute_difference_as_percent_of_the_mean_size": 15.2, "mean_absolute_difference_in_changes_between_members_as_percent_of_their_mean_size": 42.4}, "PBEsol against r²SCAN": {"on_each_member's_sign": {"agree": 6, "disagree": 0}, "on_each_pair's_order": {"agree": 11, "disagree": 0, "too_close_to_tell": 4}, "mean_difference": -0.0833, "mean_absolute_difference_as_percent_of_the_mean_size": 34.2, "mean_absolute_difference_in_changes_between_members_as_percent_of_their_mean_size": 45.5}}}, {"quantity": "activation energy of that mover's dilute flux in the easiest direction less the perfect crystal's, in eV (with the segregation energy counted)", "methods_and_checks": ["r²SCAN forms and saddles in the DFT code, from a learned potential's search, with the other methods as single points on those structures, scaled to their own lattices. They're at 0 K, with one defect in a small periodic cell. Each activation energy counts from the lowest state in its own cell, so a boundary that binds the mover can have a higher one than the crystal and still carry more. H, B, C, N and O were made to travel only as interstitials. This sort missed its lab check, of activation energies in metals. Differences between guests in one metal were off by 0.41 eV, or 148% of their measured size. Differences between metals' self-diffusion were off by 0.50 eV, or 54% of their measured size. Most guests' measurements are of the triple product, which includes segregation, and were compared with the route's top over the guest in the perfect crystal. The median of three of our higher-energy boundaries stood for a polycrystal. Each was taken in its easiest direction, though a real polycrystal needs the harder ones too."], "members": [{"member": "Σ11 (113)[1-10] symmetric tilt boundary", "r²SCAN": -0.39, "PBEsol": -0.5, "RPBE": -0.36}, {"member": "Σ9 (114)[1-10] symmetric tilt boundary", "r²SCAN": -0.77, "PBEsol": -0.95, "RPBE": -0.69}, {"member": "Σ9 (221)[1-10] symmetric tilt boundary", "r²SCAN": -0.78, "PBEsol": -1.11, "RPBE": -0.67}, {"member": "Σ5 (001) twist boundary", "note": "For O on a site, at the boundary: in its lowest form the two sides have sheared by 0.4 Å, which one defect couldn't do to a wide boundary, so its energy depends on the cell's coverage.", "r²SCAN": -0.69, "PBEsol": -0.9, "RPBE": -0.63}, {"member": "Σ7 (321)[-111] symmetric tilt boundary", "r²SCAN": -0.66, "PBEsol": -1.0, "RPBE": -0.56}, {"member": "Σ5 (210)[001] symmetric tilt boundary", "r²SCAN": -0.83, "PBEsol": -1.06, "RPBE": -0.75}, {"member": "Σ5 (310)[001] symmetric tilt boundary", "note": "In PBEsol, no value that counts from the lowest state at the boundary is given. Another form or spin state lies over 0.05 eV below r²SCAN's lowest there, in that method.", "r²SCAN": -0.83, "RPBE": -0.77}], "agreement": {"margin": 0.05, "all methods": {"on_each_member's_sign": {"agree": 7, "disagree": 0}, "on_each_pair's_order": {"agree": 13, "disagree": 1, "too_close_to_tell": 7}}, "RPBE against r²SCAN": {"on_each_member's_sign": {"agree": 7, "disagree": 0}, "on_each_pair's_order": {"agree": 15, "disagree": 0, "too_close_to_tell": 6}, "mean_difference": 0.0743, "mean_absolute_difference_as_percent_of_the_mean_size": 10.5, "mean_absolute_difference_in_changes_between_members_as_percent_of_their_mean_size": 19.4}, "PBEsol against r²SCAN": {"on_each_member's_sign": {"agree": 6, "disagree": 0}, "on_each_pair's_order": {"agree": 10, "disagree": 0, "too_close_to_tell": 5}, "mean_difference": -0.233, "mean_absolute_difference_as_percent_of_the_mean_size": 34.0, "mean_absolute_difference_in_changes_between_members_as_percent_of_their_mean_size": 61.4}}}]}